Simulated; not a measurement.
{"formula": "Fr3AlF6", "space_group": "Fm-3m", "property": "orbital make-up of the electronic states", "method": {"name": "r²SCAN, with Löwdin's projections of the states", "program": "our DFT code", "known_error": "In our tests on 61 crystals, our DFT code and VASP agreed within 0.05 eV on a centre and 1 point on a share nine times in ten, but another choice of orbitals often changes a share by 10 to 60% of itself, and typically moves a centre by 0.1 eV, or by 0.3 for an early metal's d and 0.7 for a metal's p."}, "notes": ["Our DFT code projects the states on free atoms' orbitals, made orthogonal by Löwdin's method, and our own script averages over energy, so counts and shares are approximate.", "A shell's centre is the mean energy of the middle 80% of its filled states, over all its element's atoms, and its marks are the means around their 10% and 90% points. Its count includes its share of the bonds, so a formally empty shell has one too.", "What a shell has below the lowest energy that is counted, as in the 2s bands of N, O and F, is left out, so its count can be short.", "Energies are from the valence-band top, and states are counted down to −12 eV. A shell may have gaps between its marks, so its centre is a mean and needn't be a level. Weight in a distant band can pull a mark far out, and the centre too.", "The shares of the highest filled and the lowest empty state are means over any states that are degenerate with them. Those within 0.3 eV can differ, since a flatter band nearby can outweigh that state.", "The values leave out spin–orbit coupling.", "The remaining notes are on the crystal's structure and ground state.", "Nearly all the compounds of Fr from which the hull is built are copies of like elements' compounds, so a missing competing phase is likelier than usual.", "The gap of a halide in r²SCAN is typically 25 to 35% too narrow, by our tests."], "caution": "Some of these results are doubtful; see the notes after them.", "structure": {"cell": {"a": 9.436}, "sites": [["Fr", "4a", 0, 0, 0], ["Fr", "8c", 0.25, 0.25, 0.25], ["Al", "4b", 0.5, 0.5, 0.5], ["F", "24e", 0.3069, 0, 0]], "relaxed_in": "r²SCAN", "starting_structure": "a guess, made by putting other elements into another crystal's structure, with its cell estimated from like compounds, by learned potentials and a fit to DFT's volumes"}, "values": {"filled_shells": {"Al 3p": {"electrons_per_atom": 0.5, "centre_eV": -2.49, "lower_mark_eV": -4.1, "upper_mark_eV": -1.5}, "F 2p": {"electrons_per_atom": 5.8, "centre_eV": -1.07, "lower_mark_eV": -3.1, "upper_mark_eV": 0.0}}, "shares_within_0.3_eV_of_the_valence_band_top_percent": {"F 2p": 98, "the rest": 2}, "shares_within_0.3_eV_of_the_conduction_band_bottom_percent": {"F 2p": 1, "the rest": 99}, "shares_of_the_highest_filled_state_percent": {"F 2p": 97, "the rest": 3}, "shares_of_the_lowest_empty_state_percent": {"the rest": 100}}, "ground_state": {"method": "r²SCAN", "program": "our DFT code", "energy_above_hull_meV_per_atom": 0, "magnetic_order": "none"}, "notes_on_the_results": {"notes": ["The rest of the states lies in shells that aren't named, such as most elements' outer s, or in no orbital, as between the atoms. At the conduction-band bottom it is so large that the named shells are a poor description. Most metals' empty p shells aren't projected on, so their neighbours' counts and shares take in part of that weight."]}, "run_times": {"this_property": ["Our DFT code, r²SCAN single point with density of states (10 atoms, 5×5×5 k-mesh, 10×10×10 k-mesh for the density of states): 7 s on 16 vCPUs (Intel Xeon)."]}}